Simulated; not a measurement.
{"material": "I4₁/a SrMoO₄(101) on Pnma TcP₃(100)", "family": "junctions of semiconductors and insulators", "design": {"substrate": "TcP3", "film": "SrMoO4", "fit": 1}, "method": "One abrupt interface between two stoichiometric slabs in vacuum, at 0 K, with the film strained to the substrate. Indices are on the axes of each space group's standard setting. Each crystal was relaxed beforehand in r²SCAN+rVV10 in VASP. The learned potential PET-MAD ranked its faces and endings, and with D3 chose the arrangement, and but for magnetic metals and some other magnets set the film's thinning and inner displacements and each slab's far face, which DFT holds as they are. r²SCAN+rVV10 in our DFT code (PAW, 480 eV, dipole correction) relaxed up to 6 Å on each side of the interface, and the same atoms of each slab alone, for up to three pairs of endings. The values are those of the pair with the highest work of separation less the cost of its two cuts, which is the potential's less what the bare slabs gain in DFT. Band edges are those of the unstrained bulk crystals in HSE06, plus any spin–orbit shift from r²SCAN in VASP, lined up by the atoms' potentials in each slab's middle, and followed to the interface along any field there.", "check_against_measurements": {"summary": "The valence offsets were compared with published measurements on 103 pairs, whatever face was measured, and the conduction offsets on 40, many of them derived from measured gaps. They were 0.91 and 0.93 eV off (root mean square). Half of the valence offsets were within 0.38 eV, but 19 missed by over 1 eV, and the worst by 3.9 eV. Sorted afterwards, those with a face that is said to be made neutral by a partly filled plane, or with a warning of a field, did no better than predicting no change, and those with a gap of over 6 eV were about 1.2 eV off. The work and the dipole are unchecked. About a fifth of the library was added after this comparison: most of its magnets, ordered alloys and semimetals, every crystal of over 24 atoms, and those with Pr, Nd or a noble gas.", "properties": {"valence offset": {"bar": "missed, with a mean error in a change of 0.92 eV, against a bar of 0.35 and 1.76 for predicting no change", "least_change_taken_as_resolved": "0.95 eV"}, "conduction offset": {"bar": "missed, with a mean error in a change of 0.70 eV, against a bar of 0.35 and 1.42 for predicting no change", "least_change_taken_as_resolved": "0.95 eV"}}}, "warnings": ["Nothing tests how far the two crystals would react in time, or whether this interface could be grown. Other faces, endings or oxygen contents can give very different values."], "substrate": {"formula": "TcP3", "space_group": "Pnma", "lattice_lengths_A": [15.343, 3.106, 5.129], "face": "(100)", "cells_in_the_ending": 1, "outer_planes_before_relaxing": "P, Tc at 0.9 Å, P at 1.4 Å, P at 3.0 Å", "on_the_relaxed_bare_face": "each element's outermost atom lies at a depth of 0.0 Å for P and 1.0 Å for Tc", "hse06_gap_eV": 0.95, "r2scan_rvv10_gap_without_spin_orbit_coupling_eV": 0.52, "spin_orbit_coupling_included": true, "bare_ionisation_energy_eV": 5.56, "bare_electron_affinity_eV": 4.61}, "film": {"formula": "SrMoO4", "space_group": "I4_1/a", "lattice_lengths_A": [5.392, 5.392, 11.893], "face": "(101)", "cells_in_the_ending": 1, "outer_planes_before_relaxing": "SrO, O at 0.5 Å, O at 0.9 Å, MoO at 1.4 Å", "on_the_relaxed_bare_face": "each element's outermost atom lies at a depth of 0.0 Å for O, 0.3 Å for Sr and 1.3 Å for Mo", "note": "The lattice lengths are the unstrained crystal's, and the bare levels the strained film's.", "hse06_gap_eV": 5.18, "r2scan_rvv10_gap_without_spin_orbit_coupling_eV": 4.1, "spin_orbit_coupling_included": true, "bare_ionisation_energy_eV": 6.23, "bare_electron_affinity_eV": 1.05}, "fit": "2 cells of SrMoO₄(101) on 4 of TcP₃(100), with [010] along [001], in 63.7 Å² and 192 atoms; the film is strained by −4.9% and −4.9% in the plane and +5.1% along its normal", "values": {"valence_offset_eV": -1.42, "conduction_offset_eV": 2.81, "work_of_separation_J_per_m2": 0.35, "shortest_distance_across_A": 3.09, "interface_dipole_eV": -0.74, "alignment": "straddling (type I), with the lower conduction edge in TcP₃ and the higher valence edge in TcP₃"}, "standard_errors": {}, "definitions": {"valence_offset_eV": "The film's valence edge less the substrate's.", "conduction_offset_eV": "The film's conduction edge less the substrate's.", "work_of_separation_J_per_m2": "The energy to part the interface into two relaxed slabs, with the film still strained.", "shortest_distance_across_A": "The shortest distance between an atom of the substrate and one of the film.", "interface_dipole_eV": "How far joining raises the film's levels against the substrate's, from where a common vacuum level puts them."}, "search": ["the learned potential PET-MAD, with D3's dispersion, relaxed 32 placings, and has a work of separation of 0.45 J/m² for this one", "TcP₃ ends, before relaxing and in one cell of its face, in P, Tc at 0.9 Å, P at 1.4 Å, P at 3.0 Å", "SrMoO₄ ends, before relaxing and in one cell of its face, in SrO, O at 0.5 Å, O at 0.9 Å, MoO at 1.4 Å"], "other_endings": [], "bonding": "shortest distance across 3.09 Å (Sr–P, the film's atom first); contacts within 1.17 times their covalent radii and 0.7 Å of both atoms' shortest: Sr–P 3.1 per nm² at 3.09–3.22 Å", "structure": {"cell_A": [[0.0, 5.129, 0.0], [-12.422, 0.0, 0.0], [0.0, 0.0, 57.6]], "symbols": "P Tc P P P P Tc P P Tc P P P P Tc P P Tc P P P P Tc P P Tc P P P P Tc P P Tc P P P P Tc P P Tc P P P P Tc P P Tc P P P P Tc P P Tc P P P P Tc P P Tc P P P P Tc P P Tc P P P P Tc P P Tc P P P P Tc P P Tc P P P P Tc P Sr O O O Mo O O Mo O O O Sr Sr O O O Mo O O Mo O O O Sr Sr O O O Mo O O Mo O O O Sr Sr O O O Mo O O Mo O O O Sr Sr O O O Mo O O Mo O O O Sr Sr O O O Mo O O Mo O O O Sr Sr O O O Mo O O Mo O O O Sr Sr O O O Mo O O Mo O O O Sr", "substrate_atoms": 96, "positions_from_the_learned_potential_A": [[-7.0, 2.45, 7.08], [-8.55, 0.88, 7.98], [-7.0, 4.25, 8.3], [-8.54, 1.86, 9.97], [-6.99, 3.37, 10.34], [-8.54, 0.92, 11.97], [-6.99, 4.36, 12.46], [-8.54, 2.68, 13.33], [-6.99, 0.11, 14.66], [-8.54, 1.8, 15.52], [-6.99, 3.48, 16.01], [-8.54, 0.75, 17.64], [-6.99, 4.38, 18.02], [-8.54, 1.64, 19.64], [-6.99, 3.33, 20.13], [-8.54, 5.02, 21.0], [-6.99, 2.45, 22.33], [-8.54, 0.77, 23.19], [-6.98, 4.21, 23.67], [-8.54, 1.76, 25.3], [-6.98, 3.27, 25.66], [-8.54, 0.86, 27.33], [-6.98, 4.25, 27.64], [-8.53, 2.68, 28.51], [-3.89, 2.45, 7.08], [-5.44, 0.88, 7.98], [-3.89, 4.25, 8.3], [-5.44, 1.86, 9.97], [-3.88, 3.37, 10.34], [-5.43, 0.92, 11.97], [-3.88, 4.36, 12.46], [-5.43, 2.68, 13.33], [-3.88, 0.11, 14.66], [-5.43, 1.8, 15.52], [-3.88, 3.48, 16.01], [-5.43, 0.75, 17.64], [-3.88, 4.38, 18.02], [-5.43, 1.64, 19.64], [-3.88, 3.33, 20.13], [-5.43, 5.02, 21.0], [-3.88, 2.45, 22.33], [-5.43, 0.77, 23.19], [-3.88, 4.21, 23.67], [-5.42, 1.75, 25.32], [-3.88, 3.28, 25.67], [-5.43, 0.89, 27.38], [-3.89, 4.25, 27.64], [-5.42, 2.7, 28.64], [-0.79, 2.45, 7.08], [-2.34, 0.88, 7.98], [-0.79, 4.25, 8.3], [-2.33, 1.86, 9.97], [-0.78, 3.37, 10.34], [-2.33, 0.92, 11.97], [-0.78, 4.36, 12.46], [-2.33, 2.68, 13.33], [-0.78, 0.11, 14.66], [-2.33, 1.8, 15.52], [-0.78, 3.48, 16.01], [-2.33, 0.75, 17.64], [-0.78, 4.38, 18.02], [-2.33, 1.64, 19.64], [-0.78, 3.33, 20.13], [-2.33, 5.02, 21.0], [-0.78, 2.45, 22.33], [-2.33, 0.77, 23.19], [-0.78, 4.21, 23.68], [-2.32, 1.77, 25.32], [-0.77, 3.29, 25.7], [-2.35, 0.88, 27.36], [-0.78, 4.25, 27.71], [-2.36, 2.67, 28.63], [-10.11, 2.45, 7.08], [-11.66, 0.88, 7.98], [-10.1, 4.25, 8.3], [-11.65, 1.86, 9.97], [-10.1, 3.37, 10.34], [-11.65, 0.92, 11.97], [-10.09, 4.36, 12.46], [-11.65, 2.68, 13.33], [-10.09, 0.11, 14.66], [-11.65, 1.8, 15.52], [-10.09, 3.48, 16.01], [-11.65, 0.75, 17.64], [-10.09, 4.38, 18.02], [-11.65, 1.64, 19.64], [-10.09, 3.33, 20.13], [-11.65, 5.02, 21.0], [-10.09, 2.45, 22.33], [-11.65, 0.77, 23.19], [-10.09, 4.21, 23.67], [-11.65, 1.76, 25.32], [-10.09, 3.27, 25.66], [-11.65, 0.89, 27.37], [-10.1, 4.25, 27.63], [-11.63, 2.69, 28.61], [-7.96, 1.23, 50.25], [-3.6, 0.2, 50.52], [-5.71, 1.95, 49.99], [-6.56, 4.49, 49.52], [-4.33, 1.16, 49.24], [-3.19, 2.47, 48.88], [-8.07, 2.52, 48.19], [-6.8, 3.73, 47.94], [-4.69, 0.27, 47.72], [-5.47, 2.85, 47.16], [-7.37, 4.93, 46.77], [-3.22, 3.7, 46.6], [-5.77, 1.09, 45.35], [-7.8, 2.45, 45.19], [-3.49, 1.87, 44.8], [-4.32, 4.42, 44.37], [-8.34, 3.63, 44.0], [-7.14, 4.9, 43.72], [-5.91, 2.42, 43.08], [-4.7, 3.68, 42.8], [-8.73, 2.89, 42.43], [-3.35, 2.87, 42.0], [-5.24, 4.86, 41.6], [-7.28, 1.09, 41.45], [-3.65, 1.09, 40.19], [-5.68, 2.45, 40.04], [-7.58, 4.44, 39.64], [-8.41, 1.86, 39.22], [-6.23, 3.63, 38.84], [-5.02, 4.9, 38.56], [-3.79, 2.42, 37.92], [-8.79, 1.11, 37.64], [-6.61, 2.89, 37.27], [-7.44, 0.31, 36.84], [-3.13, 4.88, 36.47], [-5.16, 1.09, 36.27], [-7.71, 3.62, 35.04], [-3.53, 2.43, 34.87], [-5.44, 4.44, 34.49], [-6.26, 1.84, 34.07], [-4.12, 3.57, 33.65], [-9.1, 2.23, 33.49], [-7.74, 4.83, 32.8], [-6.51, 0.96, 32.51], [-4.46, 2.67, 32.18], [-5.15, 0.09, 31.79], [-7.21, 1.98, 31.28], [-9.15, 3.48, 31.4], [-1.75, 3.8, 50.25], [-9.81, 2.77, 50.52], [-11.92, 4.51, 49.99], [-0.34, 1.92, 49.52], [-10.55, 3.73, 49.24], [-9.4, 5.04, 48.88], [-1.86, 5.08, 48.19], [-0.59, 1.17, 47.94], [-10.9, 2.84, 47.72], [-11.68, 0.28, 47.16], [-1.16, 2.37, 46.77], [-9.43, 1.13, 46.6], [-11.98, 3.66, 45.35], [-1.59, 5.02, 45.19], [-9.7, 4.44, 44.8], [-10.53, 1.86, 44.37], [-2.13, 1.07, 44.0], [-0.93, 2.33, 43.72], [-12.12, 4.98, 43.08], [-10.91, 1.11, 42.8], [-2.52, 0.32, 42.43], [-9.56, 0.31, 42.0], [-11.45, 2.3, 41.6], [-1.07, 3.66, 41.45], [-9.86, 3.66, 40.19], [-11.9, 5.02, 40.04], [-1.37, 1.87, 39.64], [-2.2, 4.42, 39.22], [-0.02, 1.07, 38.84], [-11.23, 2.33, 38.56], [-10.0, 4.98, 37.92], [-2.58, 3.68, 37.64], [-0.4, 0.32, 37.27], [-1.23, 2.87, 36.84], [-9.35, 2.31, 36.48], [-11.38, 3.65, 36.26], [-1.53, 1.04, 34.99], [-9.77, 4.94, 34.88], [-11.7, 1.84, 34.52], [-0.09, 4.43, 33.93], [-10.35, 1.0, 33.71], [-2.83, 4.76, 33.34], [-1.57, 2.28, 32.67], [-0.4, 3.59, 32.37], [-10.59, 0.23, 32.15], [-11.41, 2.76, 31.79], [-1.01, 4.58, 31.03], [-2.98, 0.94, 31.22]], "relaxed_positions_A": [[-7.0, 2.45, 7.08], [-8.55, 0.88, 7.98], [-7.0, 4.25, 8.3], [-8.54, 1.86, 9.97], [-6.99, 3.37, 10.34], [-8.54, 0.92, 11.97], [-6.99, 4.36, 12.46], [-8.54, 2.68, 13.33], [-6.99, 0.11, 14.66], [-8.54, 1.8, 15.52], [-6.99, 3.48, 16.01], [-8.54, 0.75, 17.64], [-6.99, 4.38, 18.02], [-8.54, 1.64, 19.64], [-6.99, 3.33, 20.13], [-8.54, 5.02, 21.0], [-6.99, 2.45, 22.33], [-8.54, 0.77, 23.19], [-6.99, 4.21, 23.68], [-8.54, 1.78, 25.29], [-6.99, 3.3, 25.69], [-8.55, 0.87, 27.3], [-6.99, 4.27, 27.68], [-8.56, 2.68, 28.57], [-3.89, 2.45, 7.08], [-5.44, 0.88, 7.98], [-3.89, 4.25, 8.3], [-5.44, 1.86, 9.97], [-3.88, 3.37, 10.34], [-5.43, 0.92, 11.97], [-3.88, 4.36, 12.46], [-5.43, 2.68, 13.33], [-3.88, 0.11, 14.66], [-5.43, 1.8, 15.52], [-3.88, 3.48, 16.01], [-5.43, 0.75, 17.64], [-3.88, 4.38, 18.02], [-5.43, 1.64, 19.64], [-3.88, 3.33, 20.13], [-5.43, 5.02, 21.0], [-3.88, 2.45, 22.33], [-5.43, 0.77, 23.19], [-3.88, 4.21, 23.68], [-5.44, 1.77, 25.31], [-3.89, 3.3, 25.7], [-5.44, 0.9, 27.34], [-3.9, 4.27, 27.68], [-5.44, 2.68, 28.69], [-0.79, 2.45, 7.08], [-2.34, 0.88, 7.98], [-0.79, 4.25, 8.3], [-2.33, 1.86, 9.97], [-0.78, 3.37, 10.34], [-2.33, 0.92, 11.97], [-0.78, 4.36, 12.46], [-2.33, 2.68, 13.33], [-0.78, 0.11, 14.66], [-2.33, 1.8, 15.52], [-0.78, 3.48, 16.01], [-2.33, 0.75, 17.64], [-0.78, 4.38, 18.02], [-2.33, 1.64, 19.64], [-0.78, 3.33, 20.13], [-2.33, 5.02, 21.0], [-0.78, 2.45, 22.33], [-2.33, 0.77, 23.19], [-0.78, 4.21, 23.69], [-2.33, 1.78, 25.31], [-0.78, 3.31, 25.72], [-2.34, 0.88, 27.34], [-0.79, 4.27, 27.74], [-2.35, 2.65, 28.66], [-10.11, 2.45, 7.08], [-11.66, 0.88, 7.98], [-10.1, 4.25, 8.3], [-11.65, 1.86, 9.97], [-10.1, 3.37, 10.34], [-11.65, 0.92, 11.97], [-10.09, 4.36, 12.46], [-11.65, 2.68, 13.33], [-10.09, 0.11, 14.66], [-11.65, 1.8, 15.52], [-10.09, 3.48, 16.01], [-11.65, 0.75, 17.64], [-10.09, 4.38, 18.02], [-11.65, 1.64, 19.64], [-10.09, 3.33, 20.13], [-11.65, 5.02, 21.0], [-10.09, 2.45, 22.33], [-11.65, 0.77, 23.19], [-10.1, 4.21, 23.67], [-11.66, 1.77, 25.31], [-10.1, 3.29, 25.68], [-11.67, 0.9, 27.34], [-10.11, 4.29, 27.65], [-11.64, 2.68, 28.67], [-7.91, 1.21, 50.26], [-3.55, 0.18, 50.52], [-5.66, 1.92, 49.99], [-6.51, 4.46, 49.52], [-4.29, 1.14, 49.24], [-3.14, 2.45, 48.88], [-8.02, 2.49, 48.19], [-6.75, 3.71, 47.94], [-4.64, 0.25, 47.73], [-5.42, 2.82, 47.17], [-7.32, 4.9, 46.78], [-3.17, 3.67, 46.6], [-5.72, 1.07, 45.35], [-7.75, 2.43, 45.2], [-3.44, 1.85, 44.8], [-4.27, 4.4, 44.38], [-8.3, 3.61, 44.0], [-7.09, 4.87, 43.72], [-5.86, 2.39, 43.09], [-4.65, 3.65, 42.8], [-8.68, 2.86, 42.43], [-3.3, 2.85, 42.01], [-5.19, 4.84, 41.61], [-7.23, 1.07, 41.45], [-3.6, 1.07, 40.2], [-5.64, 2.43, 40.04], [-7.53, 4.41, 39.65], [-8.36, 1.83, 39.22], [-6.18, 3.61, 38.84], [-4.97, 4.87, 38.56], [-3.74, 2.39, 37.93], [-8.74, 1.09, 37.65], [-6.56, 2.86, 37.27], [-7.39, 0.28, 36.85], [-3.09, 4.85, 36.47], [-5.11, 1.06, 36.29], [-7.65, 3.59, 35.08], [-3.49, 2.38, 34.89], [-5.39, 4.44, 34.46], [-6.18, 1.85, 34.02], [-4.06, 3.54, 33.68], [-9.04, 2.18, 33.54], [-7.67, 4.81, 32.82], [-6.47, 0.95, 32.49], [-4.38, 2.72, 32.16], [-5.13, 0.13, 31.69], [-7.2, 1.96, 31.25], [-9.12, 3.45, 31.5], [-1.7, 3.77, 50.26], [-9.76, 2.74, 50.52], [-11.88, 4.49, 49.99], [-0.3, 1.9, 49.52], [-10.5, 3.7, 49.24], [-9.35, 5.01, 48.88], [-1.81, 5.06, 48.19], [-0.54, 1.14, 47.94], [-10.85, 2.81, 47.73], [-11.63, 0.26, 47.17], [-1.11, 2.34, 46.78], [-9.38, 1.11, 46.6], [-11.93, 3.63, 45.35], [-1.54, 4.99, 45.2], [-9.65, 4.41, 44.8], [-10.48, 1.83, 44.38], [-2.08, 1.04, 44.0], [-0.88, 2.31, 43.72], [-12.07, 4.96, 43.09], [-10.86, 1.09, 42.8], [-2.47, 0.3, 42.43], [-9.51, 0.28, 42.01], [-11.4, 2.27, 41.61], [-1.02, 3.63, 41.45], [-9.81, 3.63, 40.2], [-11.85, 4.99, 40.04], [-1.32, 1.85, 39.65], [-2.15, 4.4, 39.22], [0.03, 1.04, 38.84], [-11.18, 2.31, 38.56], [-9.95, 4.96, 37.93], [-2.53, 3.65, 37.65], [-0.35, 0.3, 37.27], [-1.18, 2.85, 36.85], [-9.31, 2.28, 36.48], [-11.33, 3.62, 36.29], [-1.47, 1.02, 35.04], [-9.75, 4.87, 34.85], [-11.65, 1.85, 34.52], [-0.01, 4.47, 33.88], [-10.32, 0.97, 33.72], [-2.77, 4.74, 33.39], [-1.52, 2.28, 32.73], [-0.39, 3.59, 32.37], [-10.52, 0.27, 32.11], [-11.39, 2.77, 31.78], [-1.02, 4.52, 30.97], [-2.92, 0.93, 31.32]], "largest_force_eV_per_A": 0.043}, "notes_on_the_results": {"warnings": ["In the slab of SrMoO₄, the elements' potentials have shifted from the bulk's by amounts that differ by 0.35 eV, and their mean places its edges."]}, "run_times": ["structure search with the learned potential PET-MAD and D3 (192 atoms): 477 s on 16 vCPUs (AMD EPYC).", "r²SCAN+rVV10 potentials and edges of a bulk crystal in our DFT code, 2 runs (12 to 16 atoms): 4 to 10 s each on 16 vCPUs (AMD EPYC, Intel Xeon).", "HSE06 band edges of a bulk crystal in our DFT code, 2 runs (12 to 16 atoms): 11 s each on 16 vCPUs (AMD EPYC).", "r²SCAN+rVV10 relaxation of a slab in our DFT code, 3 runs (96 to 192 atoms): 131 to 1,915 s each on 16 vCPUs (Intel Xeon).", "r²SCAN+rVV10 single point of a slab in our DFT code, 3 runs (96 to 192 atoms): 71 to 316 s each on 16 vCPUs (Intel Xeon)."]}